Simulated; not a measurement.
{"subject": "Diffusion of Ga along the Σ9 (221)[1-10] symmetric tilt boundary of Au (fcc)", "series": ["Solutes and the host's own atoms diffusing along the Σ9 (221)[1-10] symmetric tilt boundary of Au (fcc), in which the moving element changes", "Diffusion of Ga along grain boundaries of Au (fcc), in which the boundary changes", "Diffusion of Ga along the Σ9 (221)[1-10] symmetric tilt boundary of metals, in which the host changes"], "method": "Plane-wave PAW r²SCAN, at a cutoff of 420 eV, with no spin–orbit coupling, zero-point energy, tunnelling or entropy. The periodic cell has 114 sites and one defect, 8.7 Å from its images. Its size is fixed, as are the atoms at its second boundary, 13.4 Å away. The perfect crystal's cell has 108 sites, and meshes that are about as dense. A learned potential proposed the defect's forms and the hops between them, some of several atoms at once, within about 4.5 Å of the boundary. An optimiser of ours then relaxed on r²SCAN's forces the forms that might be lowest, and the forms and saddles of the lowest routes, aiming at 0.03 eV/Å, on 5 k-points and with a Gaussian smearing of 0.25 eV. Those runs had no spin. It passed by those of the host's hops that the potential, corrected by the case's DFT results, put about 0.3 eV or more under their route's top. Hops in which atoms pass from site to site in a ring round the cell were left out. Each relaxed hop was traced from end to end, in steps that move no atom by more than about 1 Å, so a short one may have no points but its ends and its top. No frequencies were calculated. Each energy is a single point on 28 k-points, with a search for lower electronic states, extrapolated from a smearing of 0.15 eV. There the program solves a few k-points and interpolates to the rest, and the search's trials take a coarser mesh. The other methods are such single points on r²SCAN's deciding structures, on 28 k-points, scaled to their own volume of Au: PBEsol (330 eV, lengths × 0.9893) and RPBE (330 eV, lengths × 1.0183). Lengths, charges and moments are r²SCAN's. A route is a chain of hops that carries Ga on without end, at least partly along the named direction, and its migration barrier is its highest point over that defect's lowest form. A guest and its vacancy or extra atom travel together, within about half the cell's width, so routes on which they part are left out. Each activation energy counts from the lowest state in its own cell, so where the boundary binds the mover it can have a higher one than the crystal and still carry more. An activation energy adds the cost of forming that defect from the lowest state of Ga in the same cell, with the host's atoms taken from or given to the perfect crystal.", "known_errors": "In random cases without a gap, a second search, twice as hard and on another potential, changed the easiest direction's value by 0.03 eV on average (2% of the mean value), and by over 0.1 eV in 4 of 32, and the other direction's by 0.02 eV on average (1% of the mean value), and by over 0.1 eV in 3 of 32. In tests, mostly of metals' grain boundaries, a new search in a cell of about twice the area changed the easiest direction's value by 0.15 eV on average (8% of the mean value), and by over 0.1 eV in 7 of 12, and the other direction's by 0.13 eV on average (6% of the mean value), and by over 0.1 eV in 3 of 11. One ordered boundary or interface at 0 K isn't a real one, which is more disordered and has many routes.", "lab_check": "This sort missed its lab check, of activation energies in metals. Differences between guests in one metal were off by 0.41 eV, or 148% of their measured size. Differences between metals' self-diffusion were off by 0.50 eV, or 54% of their measured size. Most guests' measurements are of the triple product, which includes segregation, and were compared with the route's top over the guest in the perfect crystal. The median of three of our higher-energy boundaries stood for a polycrystal. Each was taken in its easiest direction, though a real polycrystal needs the harder ones too.", "clean_boundary": {"method": "r²SCAN", "crystal": "fcc", "sigma": 9, "disorientation_deg": 38.94, "energy_J_m2": 0.301, "excess_volume_A": 0.35, "work_of_separation_J_m2": 1.64, "roomiest_hole_radius_A": 2.25, "roomiest_hole_radius_in_the_bulk_A": 2.06, "repeat_in_coincidence_cells": 1, "found_by": "A search of 3,316 trials on interatomic potentials, ranked by the learned PET-MAD, varied the grains' slide, the boundary's number of atoms and its repeat, at the crystal's composition. r²SCAN relaxed the lowest candidates, and this is the lowest of those that ended soundly, or the simplest that ties with it."}, "in_the_perfect_crystal": [{"defect": "Ga on a site", "searched": {"PET-MAD": {"starts": 5, "forms": 1}, "r²SCAN": {"forms": 1}}, "forms": [{"form": "A", "Ga": {"neighbours_A": {"Au": [2.88, 2.88, 2.88, 2.88, 2.88, 2.89, 2.89, 2.89, 2.89, 2.89, 2.9, 2.9]}, "next_atom_beyond_those_A": 4.13, "Voronoi_volume_A3": 17.0, "from_the_nearest_Au_site_A": 0.01, "Bader_charge_e": 0.73}, "over_the_lowest_form_eV": {"r²SCAN": 0.0}}], "lowest_form_over_the_lowest_state_of_Ga_here_eV": {"r²SCAN": 0.0, "PBEsol": 0.0, "RPBE": 0.0}}, {"defect": "Ga in place of Au, with one Au vacancy", "searched": {"PET-MAD": {"starts": 20, "forms": 5, "paths": 9}, "r²SCAN": {"forms": 4, "paths": 2}}, "forms": [{"form": "A", "Ga": {"neighbours_A": {"Au": [2.72, 2.72, 2.73, 2.74, 2.89, 2.9, 2.99, 2.99, 2.99, 2.99, 3.04]}, "next_atom_beyond_those_A": 3.96, "Voronoi_volume_A3": 18.1, "from_the_nearest_Au_site_A": 0.21, "Bader_charge_e": 0.75}, "emptiest_Au_site_before_it_was_emptied": {"neighbours_A": {"Au": [2.92, 2.92, 2.92, 2.92, 2.92, 2.92, 2.92, 2.92, 2.92, 2.92, 2.92, 2.92]}, "next_atom_beyond_those_A": 4.12, "Voronoi_volume_A3": 17.5}, "nearest_atom_to_that_site_now_A": 2.71, "Ga_to_that_A": 2.71, "over_the_lowest_form_eV": {"r²SCAN": 0.0}}, {"form": "B", "Ga": {"neighbours_A": {"Au": [2.84, 2.85, 2.85, 2.85, 2.87, 2.87, 2.87, 2.87, 2.92, 2.93, 2.93, 2.93]}, "next_atom_beyond_those_A": 4.13, "Voronoi_volume_A3": 16.9, "from_the_nearest_Au_site_A": 0.07, "Bader_charge_e": 0.75}, "emptiest_Au_site_before_it_was_emptied": {"neighbours_A": {"Au": [2.92, 2.92, 2.92, 2.92, 2.92, 2.92, 2.92, 2.92, 2.92, 2.92, 2.92, 2.92]}, "next_atom_beyond_those_A": 4.12, "Voronoi_volume_A3": 17.5}, "nearest_atom_to_that_site_now_A": 2.84, "Ga_to_that_A": 4.06, "over_the_lowest_form_eV": {"r²SCAN": 0.07}}], "lowest_form_over_the_lowest_state_of_Ga_here_eV": {"r²SCAN": 0.33, "PBEsol": 0.52, "RPBE": 0.24}, "main_hops": [{"hop": 1, "between_forms": ["A", "A"], "atoms_that_move_A": [["Ga", 2.5]], "Ga_at_the_top": {"neighbours_A": {"Au": [2.53, 2.53, 2.53, 2.54]}, "next_atom_beyond_those_A": 3.17, "Voronoi_volume_A3": 20.8, "Bader_charge_e": 0.81}, "top_over_its_two_ends_eV": {"r²SCAN": [0.05, 0.05]}, "top_over_the_lowest_form_eV": {"r²SCAN": 0.05}}, {"hop": 2, "between_forms": ["A", "A"], "atoms_that_move_A": [["Au", 2.71]], "Au_at_the_top": {"neighbours_A": {"Ga": [2.5], "Au": [2.68, 2.72, 2.78, 2.95, 2.96]}, "next_atom_beyond_those_A": 3.35, "Voronoi_volume_A3": 21.5, "Bader_charge_e": -0.13}, "top_over_its_two_ends_eV": {"r²SCAN": [0.29, 0.29]}, "top_over_the_lowest_form_eV": {"r²SCAN": 0.29}}], "lowest_route_in_any_direction": {"hops_in_a_repeat": 4, "repeat_A": 2.91, "highest_hop": 2, "migration_barrier_eV": {"r²SCAN": 0.29, "PBEsol": 0.47, "RPBE": 0.3}}}, {"defect": "Ga as an interstitial, or on a site beside an interstitial Au atom", "not_calculated": "The learned potential put this defect's forms, and any routes that it found, over 1 eV above another's."}], "at_the_boundary": [{"defect": "Ga on a site", "searched": {"PET-MAD": {"starts": 22, "forms": 6}, "r²SCAN": {"forms": 2}}, "forms": [{"form": "A", "Ga": {"height_A": 0.66, "neighbours_A": {"Au": [2.6, 2.72, 2.73, 2.73, 2.78, 2.79, 2.82, 2.82, 2.94, 2.95]}, "next_atom_beyond_those_A": 4.03, "Voronoi_volume_A3": 16.6, "from_the_nearest_Au_site_A": 0.05, "Bader_charge_e": 0.78}, "over_the_lowest_form_eV": {"r²SCAN": 0.0}}, {"form": "B", "Ga": {"height_A": 1.34, "neighbours_A": {"Au": [2.6, 2.75, 2.75, 2.76, 2.82, 2.83, 2.89, 2.91, 2.98, 2.99]}, "next_atom_beyond_those_A": 3.75, "Voronoi_volume_A3": 17.8, "from_the_nearest_Au_site_A": 0.11, "Bader_charge_e": 0.76}, "over_the_lowest_form_eV": {"r²SCAN": 0.06}}], "lowest_form_over_the_lowest_state_of_Ga_here_eV": {"r²SCAN": 0.0, "PBEsol": 0.0, "RPBE": 0.0}}, {"defect": "Ga in place of Au, with one Au vacancy", "searched": {"PET-MAD": {"starts": 132, "forms": 111, "paths": 520}, "r²SCAN": {"forms": 18, "paths": 10, "further_tops_looked_at": 14}}, "forms": [{"form": "A", "Ga": {"height_A": 0.81, "neighbours_A": {"Au": [2.65, 2.66, 2.66, 2.68, 2.69, 2.92, 2.93, 2.94, 2.95]}, "next_atom_beyond_those_A": 3.89, "Voronoi_volume_A3": 18.2, "from_the_nearest_Au_site_A": 0.19, "Bader_charge_e": 0.78}, "emptiest_Au_site_before_it_was_emptied": {"height_A": 3.32, "neighbours_A": {"Au": [2.84, 2.88, 2.88, 2.89, 2.92, 2.92, 2.93, 2.93, 2.94, 2.94, 2.96, 2.96]}, "next_atom_beyond_those_A": 4.07, "Voronoi_volume_A3": 17.5}, "nearest_atom_to_that_site_now_A": 2.65, "Ga_to_that_A": 2.65, "over_the_lowest_form_eV": {"r²SCAN": 0.0}}, {"form": "B", "Ga": {"height_A": 0.63, "neighbours_A": {"Au": [2.6, 2.73, 2.73, 2.74, 2.78, 2.79, 2.81, 2.9, 2.9, 2.98]}, "next_atom_beyond_those_A": 4.02, "Voronoi_volume_A3": 16.7, "from_the_nearest_Au_site_A": 0.03, "Bader_charge_e": 0.77}, "emptiest_Au_site_before_it_was_emptied": {"height_A": 3.98, "neighbours_A": {"Au": [2.88, 2.89, 2.89, 2.89, 2.92, 2.92, 2.92, 2.92, 2.94, 2.94, 3.0, 3.0]}, "next_atom_beyond_those_A": 4.1, "Voronoi_volume_A3": 17.7}, "nearest_atom_to_that_site_now_A": 2.69, "Ga_to_that_A": 5.55, "over_the_lowest_form_eV": {"r²SCAN": 0.03}}, {"form": "C", "Ga": {"height_A": 0.64, "neighbours_A": {"Au": [2.59, 2.67, 2.69, 2.7, 2.7, 2.73, 2.74, 2.78, 2.84]}, "next_atom_beyond_those_A": 3.69, "Voronoi_volume_A3": 16.2, "from_the_nearest_Au_site_A": 0.16, "Bader_charge_e": 0.8}, "emptiest_Au_site_before_it_was_emptied": {"height_A": 0.62, "neighbours_A": {"Au": [2.75, 2.84, 2.86, 2.86, 2.86, 2.86, 2.87, 2.87, 2.92, 2.92]}, "next_atom_beyond_those_A": 4.01, "Voronoi_volume_A3": 18.3}, "nearest_atom_to_that_site_now_A": 1.93, "Ga_to_that_A": 3.07, "host_atoms_well_off_their_sites": 1, "over_the_lowest_form_eV": {"r²SCAN": 0.04}}, {"form": "D", "Ga": {"height_A": 1.36, "neighbours_A": {"Au": [2.56, 2.68, 2.69, 2.72, 2.76, 2.86, 2.92, 3.08, 3.11]}, "next_atom_beyond_those_A": 3.78, "Voronoi_volume_A3": 19.0, "from_the_nearest_Au_site_A": 0.15, "Bader_charge_e": 0.77}, "emptiest_Au_site_before_it_was_emptied": {"height_A": 1.27, "neighbours_A": {"Au": [2.75, 2.86, 2.86, 2.88, 2.9, 2.9, 2.92, 2.92, 2.93, 2.93]}, "next_atom_beyond_those_A": 3.64, "Voronoi_volume_A3": 19.1}, "nearest_atom_to_that_site_now_A": 2.53, "Ga_to_that_A": 2.82, "over_the_lowest_form_eV": {"r²SCAN": 0.09}}, {"form": "E", "Ga": {"height_A": 0.71, "neighbours_A": {"Au": [2.59, 2.64, 2.66, 2.69, 2.74, 2.74, 2.76, 2.87, 3.15]}, "next_atom_beyond_those_A": 3.95, "Voronoi_volume_A3": 17.6, "from_the_nearest_Au_site_A": 0.12, "Bader_charge_e": 0.79}, "emptiest_Au_site_before_it_was_emptied": {"height_A": 2.5, "neighbours_A": {"Au": [2.85, 2.85, 2.86, 2.86, 2.92, 2.92, 2.92, 2.92, 2.96, 2.96, 3.0]}, "next_atom_beyond_those_A": 4.07, "Voronoi_volume_A3": 18.6}, "nearest_atom_to_that_site_now_A": 2.64, "Ga_to_that_A": 2.74, "over_the_lowest_form_eV": {"r²SCAN": 0.12}}, {"form": "F", "Ga": {"height_A": 1.81, "neighbours_A": {"Au": [2.66, 2.74, 2.76, 2.77, 2.78, 2.79, 2.84, 2.92, 3.04, 3.07]}, "next_atom_beyond_those_A": 3.72, "Voronoi_volume_A3": 17.9, "from_the_nearest_Au_site_A": 0.17, "Bader_charge_e": 0.77}, "emptiest_Au_site_before_it_was_emptied": {"height_A": 1.27, "neighbours_A": {"Au": [2.75, 2.86, 2.86, 2.88, 2.9, 2.9, 2.92, 2.92, 2.93, 2.93]}, "next_atom_beyond_those_A": 3.64, "Voronoi_volume_A3": 19.1}, "nearest_atom_to_that_site_now_A": 2.61, "Ga_to_that_A": 2.74, "over_the_lowest_form_eV": {"r²SCAN": 0.19}}, {"form": "G", "Ga": {"height_A": 1.36, "neighbours_A": {"Au": [2.56, 2.68, 2.69, 2.74, 2.82, 2.85, 2.87, 2.88, 3.09]}, "next_atom_beyond_those_A": 3.79, "Voronoi_volume_A3": 18.4, "from_the_nearest_Au_site_A": 0.09, "Bader_charge_e": 0.77}, "emptiest_Au_site_before_it_was_emptied": {"height_A": 1.82, "neighbours_A": {"Au": [2.85, 2.85, 2.87, 2.87, 2.9, 2.9, 2.92, 2.92, 2.94, 3.0, 3.0]}, "next_atom_beyond_those_A": 3.64, "Voronoi_volume_A3": 18.5}, "nearest_atom_to_that_site_now_A": 2.74, "Ga_to_that_A": 2.87, "over_the_lowest_form_eV": {"r²SCAN": 0.24}}], "lowest_form_over_the_lowest_state_of_Ga_here_eV": {"r²SCAN": 0.34, "PBEsol": 0.52, "RPBE": 0.22}, "main_hops": [{"hop": 1, "between_forms": ["C", "C"], "atoms_that_move_A": [["Ga", 3.22], ["Au", 0.91], ["Au", 0.91]], "Ga_at_the_top": {"height_A": 0.67, "neighbours_A": {"Au": [2.5, 2.54, 2.55, 2.58, 2.71, 2.94]}, "next_atom_beyond_those_A": 3.2, "Voronoi_volume_A3": 18.2, "Bader_charge_e": 0.81}, "top_over_its_two_ends_eV": {"r²SCAN": [0.18, 0.18]}, "top_over_the_lowest_form_eV": {"r²SCAN": 0.22}}, {"hop": 2, "between_forms": ["E", "one that isn't listed"], "atoms_that_move_A": [["Au", 3.68]], "Au_at_the_top": {"height_A": 0.18, "neighbours_A": {"Ga": [2.49], "Au": [2.82, 2.86, 2.87, 2.91, 3.01, 3.03, 3.16]}, "next_atom_beyond_those_A": 3.33, "Voronoi_volume_A3": 20.8, "Bader_charge_e": -0.11}, "top_over_the_lowest_form_eV": {"r²SCAN": 0.23}}, {"hop": 3, "between_forms": ["C", "E"], "atoms_that_move_A": [["Au", 2.48], ["Au", 1.03]], "Au_at_the_top": {"height_A": 1.08, "neighbours_A": {"Ga": [2.6], "Au": [2.73, 2.78, 2.79, 2.97, 3.0, 3.1]}, "next_atom_beyond_those_A": 3.33, "Voronoi_volume_A3": 21.7, "Bader_charge_e": -0.09}, "top_over_its_two_ends_eV": {"r²SCAN": [0.21, 0.13]}, "top_over_the_lowest_form_eV": {"r²SCAN": 0.25}}, {"hop": 4, "between_forms": ["F", "G"], "atoms_that_move_A": [["Ga", 2.7]], "Ga_at_the_top": {"height_A": 1.5, "neighbours_A": {"Au": [2.5, 2.5, 2.54, 2.67]}, "next_atom_beyond_those_A": 2.95, "Voronoi_volume_A3": 21.3, "Bader_charge_e": 0.8}, "top_over_its_two_ends_eV": {"r²SCAN": [0.15, 0.11]}, "top_over_the_lowest_form_eV": {"r²SCAN": 0.34}}, {"hop": 5, "between_forms": ["one that isn't listed", "one that isn't listed"], "atoms_that_move_A": [["Au", 3.5]], "Au_at_the_top": {"height_A": 0.32, "neighbours_A": {"Ga": [2.59], "Au": [2.7, 2.73, 2.88, 3.05, 3.1, 3.15, 3.23]}, "next_atom_beyond_those_A": 3.36, "Voronoi_volume_A3": 21.1, "Bader_charge_e": -0.1}, "top_over_the_lowest_form_eV": {"r²SCAN": 0.38}}, {"hop": 6, "between_forms": ["G", "D"], "atoms_that_move_A": [["Au", 2.74]], "Au_at_the_top": {"height_A": 1.61, "neighbours_A": {"Ga": [2.51], "Au": [2.69, 2.71, 2.81, 2.83, 2.86, 3.05]}, "next_atom_beyond_those_A": 3.55, "Voronoi_volume_A3": 21.8, "Bader_charge_e": -0.12}, "top_over_its_two_ends_eV": {"r²SCAN": [0.18, 0.33]}, "top_over_the_lowest_form_eV": {"r²SCAN": 0.42}}], "lowest_route_along_[1-10]": {"hops_in_a_repeat": 5, "repeat_A": {"[1-10]": 2.92, "[11-4]": 0.0}, "highest_hop": 3, "migration_barrier_eV": {"r²SCAN": 0.25, "PBEsol": 0.29, "RPBE": 0.29}}, "lowest_route_along_[11-4]": {"hops_in_a_repeat": 16, "repeat_A": {"[1-10]": 2.92, "[11-4]": 8.75}, "highest_hop": 6, "migration_barrier_eV": {"r²SCAN": 0.42, "PBEsol": 0.47, "RPBE": 0.36}}}, {"defect": "Ga as an interstitial, or on a site beside an interstitial Au atom", "searched": {"PET-MAD": {"starts": 135, "forms": 22, "paths": 418}, "r²SCAN": {"forms": 4, "paths": 5, "further_tops_looked_at": 10}}, "forms": [{"form": "A", "Ga": {"height_A": 0.54, "neighbours_A": {"Au": [2.46, 2.53, 2.54, 2.59, 2.65, 2.65, 2.69, 2.7]}, "next_atom_beyond_those_A": 3.61, "Voronoi_volume_A3": 15.1, "from_the_nearest_Au_site_A": 2.09, "Bader_charge_e": 0.83}, "over_the_lowest_form_eV": {"r²SCAN": 0.0}}, {"form": "B", "Ga": {"height_A": 2.3, "neighbours_A": {"Au": [2.41, 2.53, 2.53, 2.59, 2.59, 2.8, 2.97, 2.98]}, "next_atom_beyond_those_A": 3.38, "Voronoi_volume_A3": 15.7, "from_the_nearest_Au_site_A": 0.88, "Bader_charge_e": 0.86}, "Au_atom_farthest_off_a_site": {"height_A": 0.81, "neighbours_A": {"Ga": [2.41], "Au": [2.65, 2.71, 2.72, 2.74, 2.74, 2.8]}, "next_atom_beyond_those_A": 3.25, "Voronoi_volume_A3": 17.3, "from_the_nearest_Au_site_A": 1.53}, "Ga_to_that_A": 2.41, "host_atoms_well_off_their_sites": 1, "over_the_lowest_form_eV": {"r²SCAN": 0.58}}, {"form": "C", "Ga": {"height_A": 1.55, "neighbours_A": {"Au": [2.66, 2.66, 2.67, 2.68, 2.85, 3.01, 3.05, 3.12, 3.2]}, "next_atom_beyond_those_A": 3.34, "Voronoi_volume_A3": 18.6, "from_the_nearest_Au_site_A": 0.38, "Bader_charge_e": 0.76}, "Au_atom_farthest_off_a_site": {"height_A": 0.64, "neighbours_A": {"Au": [2.61, 2.69, 2.7, 2.71, 2.71, 2.72, 2.79, 2.8]}, "next_atom_beyond_those_A": 3.43, "Voronoi_volume_A3": 17.0, "from_the_nearest_Au_site_A": 1.99}, "Ga_to_that_A": 3.71, "host_atoms_well_off_their_sites": 1, "over_the_lowest_form_eV": {"r²SCAN": 0.85}}], "lowest_form_over_the_lowest_state_of_Ga_here_eV": {"r²SCAN": 0.14, "PBEsol": 0.22, "RPBE": 0.16}, "main_hops": [{"hop": 1, "between_forms": ["A", "A"], "atoms_that_move_A": [["Ga", 2.89]], "Ga_at_the_top": {"height_A": 0.64, "neighbours_A": {"Au": [2.42, 2.43, 2.55, 2.6, 2.62, 2.67, 2.69]}, "next_atom_beyond_those_A": 3.48, "Voronoi_volume_A3": 15.9, "Bader_charge_e": 0.84}, "top_over_its_two_ends_eV": {"r²SCAN": [0.37, 0.37]}, "top_over_the_lowest_form_eV": {"r²SCAN": 0.37}}, {"hop": 2, "between_forms": ["A", "one that isn't listed"], "atoms_that_move_A": [["Ga", 2.56], ["Au", 2.04]], "Ga_at_the_top": {"height_A": 0.52, "neighbours_A": {"Au": [2.45, 2.47, 2.55, 2.58, 2.69, 2.93]}, "next_atom_beyond_those_A": 3.09, "Voronoi_volume_A3": 17.7, "Bader_charge_e": 0.83}, "top_over_the_lowest_form_eV": {"r²SCAN": 0.81}}, {"hop": 3, "between_forms": ["A", "C"], "atoms_that_move_A": [["Au", 2.74], ["Au", 2.44], ["Ga", 2.31]], "Ga_at_the_top": {"height_A": 1.55, "neighbours_A": {"Au": [2.66, 2.67, 2.67, 2.68, 2.85, 3.01, 3.05, 3.12, 3.2]}, "next_atom_beyond_those_A": 3.34, "Voronoi_volume_A3": 18.6, "Bader_charge_e": 0.76}, "top": "Its higher end, as no barrier was found between the two.", "top_over_its_two_ends_eV": {"r²SCAN": [0.86, 0.0]}, "top_over_the_lowest_form_eV": {"r²SCAN": 0.86}}, {"hop": 4, "between_forms": ["C", "B"], "atoms_that_move_A": [["Au", 2.7], ["Au", 2.51], ["Ga", 1.25]], "Ga_at_the_top": {"height_A": 2.28, "neighbours_A": {"Au": [2.47, 2.61, 2.65, 2.66, 2.71, 2.72, 2.82, 3.04]}, "next_atom_beyond_those_A": 3.18, "Voronoi_volume_A3": 16.3, "Bader_charge_e": 0.83}, "top_over_its_two_ends_eV": {"r²SCAN": [0.07, 0.34]}, "top_over_the_lowest_form_eV": {"r²SCAN": 0.92}}], "lowest_route_along_[1-10]": {"hops_in_a_repeat": 1, "repeat_A": {"[1-10]": 2.92, "[11-4]": 0.0}, "highest_hop": 1, "migration_barrier_eV": {"r²SCAN": 0.37, "PBEsol": 0.45, "RPBE": 0.33}}, "lowest_route_along_[11-4]": {"hops_in_a_repeat": 8, "repeat_A": {"[1-10]": 2.92, "[11-4]": 8.75}, "highest_hop": 4, "migration_barrier_eV": {"r²SCAN": 0.92, "PBEsol": 1.13, "RPBE": 0.8}}}], "result": {"in the perfect crystal": {"carried_in_r²SCAN_by": "Ga in place of Au, with one Au vacancy", "activation_energy_eV": {"r²SCAN": 0.63, "PBEsol": 0.99, "RPBE": 0.54}}, "along [1-10]": {"carried_in_r²SCAN_by": "Ga as an interstitial, or on a site beside an interstitial Au atom", "activation_energy_eV": {"r²SCAN": 0.51, "PBEsol": 0.67, "RPBE": 0.49}}, "along [11-4]": {"carried_in_r²SCAN_by": "Ga in place of Au, with one Au vacancy", "activation_energy_eV": {"r²SCAN": 0.76, "PBEsol": 0.99, "RPBE": 0.57}}, "segregation_energy_eV_negative_if_bound": {"r²SCAN": -0.34, "PBEsol": -0.34, "RPBE": -0.23}, "easiest_top_over_the_lowest_state_in_the_perfect_crystal_eV": {"r²SCAN": 0.17, "PBEsol": 0.32, "RPBE": 0.26}, "easiest_direction_less_the_perfect_crystal_eV": {"r²SCAN": -0.12, "PBEsol": -0.32, "RPBE": -0.05}, "agreement": "In r²SCAN and PBEsol the activation energy is lower along the boundary. In RPBE the difference is within 0.05 eV of zero. They span 0.27 eV, or 84% of the largest.", "with_the_segregation_energy_counted": {"about": "That difference plus the segregation energy is the change in the activation energy of the flux of Ga, while it's dilute and in equilibrium with the perfect crystal. A strongly bound one soon fills its sites, and then gains less.", "easiest_direction_less_the_perfect_crystal_eV": {"r²SCAN": -0.46, "PBEsol": -0.66, "RPBE": -0.28}, "agreement": "The methods agree on the sign. In r²SCAN, PBEsol and RPBE that flux has a lower activation energy along the boundary. They span 0.38 eV, or 58% of the largest."}, "log10_rates": {"about": "The common logarithm of (kT/h) exp(−E/kT), per second, with that activation energy as E. The prefactor is assumed, and entropies and correlation are left out, so it may be off by a few powers of ten.", "at_100_C": {"easiest direction": {"r²SCAN": 6.0, "PBEsol": 3.8, "RPBE": 6.3, "spread": 2.5}, "perfect crystal": {"r²SCAN": 4.4, "PBEsol": -0.5, "RPBE": 5.6, "spread": 6.1}}, "at_400_C": {"easiest direction": {"r²SCAN": 9.3, "PBEsol": 8.1, "RPBE": 9.5, "spread": 1.4}, "perfect crystal": {"r²SCAN": 8.4, "PBEsol": 5.7, "RPBE": 9.1, "spread": 3.4}}}}, "structures": {"of": "Ga as an interstitial, or on a site beside an interstitial Au atom, at the boundary, relaxed in r²SCAN", "cell_A": [[8.7493, 0.0, 0.0], [0.0, 8.7493, 0.0], [0.0, 0.0, 26.8131]], "boundary_at_z_A": 13.41, "symbols": "Au Au Au Au Au Au Au Au Au Au Au Au Au Au Au Au Au Au Au Au Au Au Au Au Au Au Au Au Au Au Au Au Au Au Au Au Au Au Au Au Au Au Au Au Au Au Au Au Au Au Au Au Au Au Au Au Au Au Au Au Au Au Au Au Au Au Au Au Au Au Au Au Au Au Au Au Au Au Au Au Au Au Au Au Au Au Au Au Au Au Au Au Au Au Au Au Au Au Au Au Au Au Au Au Au Au Au Au Au Au Au Au Au Au Ga", "lowest_form_A": [[2.19, 2.27, 0.62], [0.73, 4.65, 1.27], [2.19, 7.1, 1.82], [0.73, 2.72, 25.0], [2.19, 0.27, 25.54], [0.73, 6.65, 26.2], [5.1, 2.27, 0.62], [3.65, 4.65, 1.27], [5.1, 7.1, 1.82], [3.65, 2.72, 25.0], [5.1, 0.27, 25.54], [3.65, 6.65, 26.2], [8.02, 2.27, 0.62], [6.56, 4.65, 1.27], [8.02, 7.1, 1.82], [6.56, 2.72, 25.0], [8.02, 0.27, 25.54], [6.56, 6.65, 26.2], [0.73, 0.7, 2.49], [2.18, 3.14, 3.3], [0.72, 5.62, 3.96], [2.18, 8.03, 4.57], [0.72, 1.69, 5.31], [2.17, 4.15, 5.98], [0.71, 6.59, 6.67], [2.17, 0.24, 7.33], [0.72, 2.71, 8.05], [2.15, 5.15, 8.7], [0.71, 7.55, 9.42], [2.15, 1.22, 10.04], [0.71, 3.72, 10.86], [0.7, 8.54, 12.16], [2.14, 2.15, 12.8], [0.73, 6.51, 14.02], [2.09, 4.11, 14.85], [0.7, 1.64, 15.24], [2.16, 8.09, 15.98], [0.71, 5.65, 16.79], [2.18, 3.14, 17.47], [0.72, 0.74, 18.05], [2.18, 7.08, 18.79], [0.72, 4.63, 19.48], [2.18, 2.19, 20.16], [0.72, 8.52, 20.81], [2.18, 6.06, 21.51], [0.72, 3.66, 22.23], [2.18, 1.24, 22.86], [0.73, 7.52, 23.51], [2.19, 5.07, 24.33], [3.64, 0.69, 2.48], [5.11, 3.14, 3.3], [3.64, 5.62, 3.95], [5.11, 8.03, 4.57], [3.64, 1.67, 5.27], [5.11, 4.15, 5.98], [3.64, 6.58, 6.64], [5.11, 0.24, 7.33], [3.64, 2.66, 7.93], [5.12, 5.15, 8.7], [3.64, 7.54, 9.37], [5.12, 1.22, 10.04], [3.63, 3.6, 10.53], [5.12, 6.12, 11.52], [3.63, 8.56, 12.1], [5.12, 2.15, 12.79], [3.64, 6.67, 14.09], [5.18, 4.11, 14.85], [3.64, 1.64, 15.26], [5.12, 8.09, 15.98], [3.64, 5.64, 16.78], [5.1, 3.14, 17.47], [3.64, 0.74, 18.07], [5.1, 7.08, 18.78], [3.64, 4.63, 19.49], [5.1, 2.19, 20.16], [3.64, 8.51, 20.82], [5.1, 6.06, 21.51], [3.64, 3.66, 22.24], [5.1, 1.24, 22.86], [3.64, 7.51, 23.51], [5.1, 5.07, 24.33], [6.56, 0.7, 2.49], [8.02, 3.14, 3.31], [6.57, 5.62, 3.96], [8.02, 8.04, 4.59], [6.56, 1.69, 5.31], [8.02, 4.15, 6.02], [6.57, 6.59, 6.67], [8.02, 0.27, 7.37], [6.55, 2.71, 8.04], [8.01, 5.13, 8.78], [6.56, 7.55, 9.42], [8.01, 1.28, 10.08], [6.55, 3.72, 10.85], [8.01, 6.07, 11.6], [6.56, 8.54, 12.16], [8.01, 2.18, 12.79], [6.55, 6.52, 14.02], [8.01, 4.14, 14.71], [6.57, 1.64, 15.24], [8.01, 8.05, 15.94], [6.57, 5.65, 16.78], [8.02, 3.16, 17.41], [6.57, 0.74, 18.05], [8.02, 7.09, 18.79], [6.56, 4.63, 19.48], [8.02, 2.2, 20.13], [6.56, 8.52, 20.81], [8.02, 6.06, 21.51], [6.56, 3.66, 22.23], [8.02, 1.24, 22.85], [6.56, 7.52, 23.51], [8.02, 5.07, 24.32], [2.14, 6.12, 11.51], [3.63, 4.4, 12.86]], "top_of_the_easiest_route_A": [[2.19, 2.27, 0.62], [0.73, 4.65, 1.27], [2.19, 7.1, 1.82], [0.73, 2.72, 25.0], [2.19, 0.27, 25.54], [0.73, 6.65, 26.2], [5.1, 2.27, 0.62], [3.65, 4.65, 1.27], [5.1, 7.1, 1.82], [3.65, 2.72, 25.0], [5.1, 0.27, 25.54], [3.65, 6.65, 26.2], [8.02, 2.27, 0.62], [6.56, 4.65, 1.27], [8.02, 7.1, 1.82], [6.56, 2.72, 25.0], [8.02, 0.27, 25.54], [6.56, 6.65, 26.2], [0.73, 0.7, 2.48], [2.19, 3.16, 3.3], [0.72, 5.64, 3.95], [2.18, 8.07, 4.57], [0.72, 1.74, 5.29], [2.18, 4.17, 5.98], [0.72, 6.64, 6.63], [2.18, 0.34, 7.31], [0.72, 2.75, 8.04], [2.18, 5.19, 8.66], [0.66, 7.68, 9.28], [2.18, 1.28, 10.09], [0.69, 3.73, 10.8], [0.65, 8.56, 12.2], [2.18, 2.04, 12.85], [0.7, 6.46, 14.02], [2.18, 3.9, 15.09], [0.67, 1.52, 15.24], [2.18, 7.98, 15.95], [0.71, 5.59, 16.8], [2.19, 3.04, 17.63], [0.72, 0.65, 18.04], [2.18, 7.03, 18.79], [0.71, 4.59, 19.51], [2.18, 2.12, 20.23], [0.72, 8.47, 20.81], [2.18, 6.03, 21.52], [0.72, 3.63, 22.24], [2.18, 1.2, 22.88], [0.72, 7.5, 23.51], [2.19, 5.06, 24.33], [3.64, 0.7, 2.48], [5.1, 3.17, 3.3], [3.64, 5.64, 3.95], [5.11, 8.07, 4.57], [3.65, 1.74, 5.3], [5.1, 4.19, 6.01], [3.65, 6.64, 6.63], [5.12, 0.34, 7.32], [3.64, 2.76, 8.05], [5.09, 5.19, 8.76], [3.7, 7.69, 9.29], [5.11, 1.31, 10.08], [3.65, 3.74, 10.81], [5.09, 6.11, 11.54], [3.7, 8.56, 12.2], [5.12, 2.19, 12.79], [3.65, 6.44, 14.01], [5.1, 4.08, 14.76], [3.69, 1.52, 15.24], [5.11, 7.98, 15.92], [3.66, 5.59, 16.8], [5.09, 3.09, 17.43], [3.65, 0.65, 18.04], [5.11, 7.04, 18.78], [3.66, 4.59, 19.51], [5.1, 2.15, 20.13], [3.65, 8.47, 20.81], [5.11, 6.03, 21.51], [3.65, 3.63, 22.24], [5.1, 1.22, 22.85], [3.65, 7.5, 23.51], [5.11, 5.06, 24.33], [6.56, 0.7, 2.48], [8.02, 3.17, 3.3], [6.56, 5.64, 3.96], [8.01, 8.07, 4.57], [6.56, 1.75, 5.29], [8.01, 4.19, 6.01], [6.56, 6.64, 6.67], [7.99, 0.34, 7.32], [6.55, 2.78, 8.06], [8.01, 5.2, 8.75], [6.55, 7.6, 9.41], [8.0, 1.31, 10.08], [6.55, 3.76, 10.88], [8.01, 6.1, 11.54], [6.55, 8.53, 12.17], [7.99, 2.19, 12.79], [6.55, 6.44, 13.99], [8.0, 4.08, 14.77], [6.55, 1.6, 15.22], [7.99, 7.98, 15.93], [6.56, 5.58, 16.76], [8.03, 3.09, 17.43], [6.56, 0.68, 18.02], [8.01, 7.04, 18.78], [6.56, 4.58, 19.46], [8.02, 2.15, 20.13], [6.56, 8.49, 20.8], [8.01, 6.04, 21.51], [6.56, 3.63, 22.22], [8.02, 1.22, 22.85], [6.56, 7.51, 23.5], [8.02, 5.06, 24.33], [2.18, 6.44, 11.2], [2.14, 4.59, 12.77]]}, "run_times": ["search for forms and paths on the learned potential PET-MAD, 22 runs (107 to 115 atoms): 2 to 1,241 s each on 8 vCPUs (AMD EPYC, Intel Xeon).", "search for forms and paths on the learned potential PET-MAD, 2 runs (113 to 115 atoms): 1,044 to 1,374 s each on 16 vCPUs (AMD EPYC).", "r²SCAN relaxations of forms, paths and saddles in the DFT code, 52 runs (107 to 115 atoms): 149 to 2,582 s each on 8 vCPUs (AMD EPYC, AMD EPYC 9755, Intel Xeon).", "r²SCAN single point, with a search for lower electronic states, in the DFT code, 8 runs (107 to 114 atoms): 30 to 35 s each on one H200.", "PBEsol stresses of the perfect crystal, for its lattice, in the DFT code (1 atoms): 5 s on 16 vCPUs (AMD EPYC).", "PBEsol single point, with a search for lower electronic states, in the DFT code, 7 runs (107 to 114 atoms): 17 to 28 s each on one H200.", "RPBE stresses of the perfect crystal, for its lattice, in the DFT code (1 atoms): 8 s on 16 vCPUs (AMD EPYC).", "RPBE single point, with a search for lower electronic states, in the DFT code, 7 runs (107 to 114 atoms): 15 to 25 s each on one H200.", "r²SCAN single point, with a search for lower electronic states, in the DFT code, 20 runs (113 to 115 atoms): 382 to 1,340 s each on 16 vCPUs (AMD EPYC, AMD EPYC 9755, Intel Xeon, Intel Xeon 6975P-C, Intel Xeon Platinum 8259CL).", "PBEsol single point, with a search for lower electronic states, in the DFT code, 9 runs (113 to 115 atoms): 246 to 908 s each on 16 vCPUs (AMD EPYC, Intel Xeon).", "RPBE single point, with a search for lower electronic states, in the DFT code, 9 runs (113 to 115 atoms): 303 to 961 s each on 16 vCPUs (AMD EPYC, Intel Xeon).", "r²SCAN single point, with a search for lower electronic states, in the DFT code (114 atoms): 34 s on one H100."]}